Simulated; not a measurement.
{"formula": "Pb2Gd2O7", "space_group": "Fd-3m", "property": "orbital make-up of the electronic states", "method": {"name": "r²SCAN, with Löwdin's projections of the states", "program": "our DFT code", "known_error": "In our tests on 61 crystals, our DFT code and VASP agreed within 0.05 eV on a centre and 1 point on a share nine times in ten, but another choice of orbitals often changes a share by 10 to 60% of itself, and typically moves a centre by 0.1 eV, or by 0.3 for an early metal's d and 0.7 for a metal's p."}, "notes": ["Our DFT code projects the states on free atoms' orbitals, made orthogonal by Löwdin's method, and our own script averages over energy, so counts and shares are approximate.", "A shell's centre is the mean energy of the middle 80% of its filled states, over all its element's atoms, and its marks are the means around their 10% and 90% points. Its count includes its share of the bonds, so a formally empty shell has one too.", "What a shell has below the lowest energy that is counted, as in the 2s bands of N, O and F, is left out, so its count can be short.", "r²SCAN puts Gd's filled 4f states about 3 eV too high, and its empty ones too low.", "Energies are from the valence-band top, and states are counted down to −12 eV, or −17 for Pb 6s. A shell may have gaps between its marks, so its centre is a mean and needn't be a level. Weight in a distant band can pull a mark far out, and the centre too.", "The shares of the highest filled and the lowest empty state are means over any states that are degenerate with them. Those within 0.3 eV can differ, since a flatter band nearby can outweigh that state.", "The rest of the states lies in shells that aren't named, such as most elements' outer s, or in no orbital, as between the atoms. Most metals' empty p shells aren't projected on, so their neighbours' counts and shares take in part of that weight.", "The d shell of Gd is wide enough to take in part of the neighbours' states, so its weight in the filled states can be too high.", "These states are calculated without spin–orbit coupling, which would split Gd 4f and Pb 6p.", "The remaining notes are on the crystal's structure and ground state.", "The gap in r²SCAN is typically 20 to 30% too narrow, by our tests.", "r²SCAN can choose the wrong magnetic order, or give one to a crystal that really has none."], "values": {"filled_shells": {"Pb 6s": {"electrons_per_atom": 0.9, "centre_eV": -6.98, "lower_mark_eV": -8.3, "upper_mark_eV": -5.1}, "Pb 6p": {"electrons_per_atom": 0.9, "centre_eV": -3.45, "lower_mark_eV": -4.5, "upper_mark_eV": -1.7}, "Gd 5d": {"electrons_per_atom": 1.1, "centre_eV": -2.44, "lower_mark_eV": -3.9, "upper_mark_eV": -1.2}, "Gd 4f": {"electrons_per_atom": 7.1, "centre_eV": -2.73, "lower_mark_eV": -3.0, "upper_mark_eV": -2.2}, "O 2p": {"electrons_per_atom": 4.9, "centre_eV": -2.05, "lower_mark_eV": -4.5, "upper_mark_eV": -0.6}}, "shares_within_0.3_eV_of_the_valence_band_top_percent": {"O 2p": 95, "Gd 4f": 1, "the rest": 4}, "shares_within_0.3_eV_of_the_conduction_band_bottom_percent": {"O 2p": 40, "Pb 6s": 28, "Gd 5d": 1, "the rest": 30}, "shares_of_the_highest_filled_state_percent": {"O 2p": 96, "Gd 5d": 1, "the rest": 4}, "shares_of_the_lowest_empty_state_percent": {"O 2p": 36, "Pb 6s": 28, "Gd 5d": 1, "the rest": 34}}, "structure": {"origin_choice": 2, "cell": {"a": 10.748}, "sites": [["Pb", "16c", 0, 0, 0], ["Gd", "16d", 0.5, 0.5, 0.5], ["O", "8b", 0.375, 0.375, 0.375], ["O", "48f", 0.3455, 0.125, 0.125]], "relaxed_in": "r²SCAN", "starting_structure": "a guess, made by putting other elements into another crystal's structure, and relaxing or resizing it with learned potentials"}, "ground_state": {"method": "r²SCAN", "program": "our DFT code", "energy_above_hull_meV_per_atom": 0, "magnetic_order": "antiferromagnetic"}, "run_times": {"this_property": ["Our DFT code, r²SCAN single point with density of states (22 atoms, 4×4×4 k-mesh, 9×9×9 k-mesh for the density of states, spin-polarised): 78 s on 16 vCPUs (Intel Xeon)."]}}